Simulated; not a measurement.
{"subject": "Segregation of Pd to the Σ13 (510)[001] symmetric tilt boundary of Cu (fcc)", "series": ["Guests at the Σ13 (510)[001] symmetric tilt boundary of Cu (fcc), in which the guest changes", "Pd at the grain boundaries of Cu (fcc), in which the boundary changes", "Pd at the Σ13 (510)[001] symmetric tilt boundary of fcc metals, in which the host changes"], "method": "Plane-wave PAW r²SCAN, at a cutoff of 450 eV, with no spin–orbit coupling, zero-point energy or entropy. The periodic cell has 204 sites and one guest for every 0.98 nm² of the boundary, 9.1 Å from its images. Its size is fixed, and its second boundary, whose atoms are held, is 12.1 Å away. The learned potential PET-MAD proposed forms at the boundary from 27 starts. r²SCAN relaxed 7 of those forms, mostly the likeliest to be lowest. The perfect crystal, in a cell of 108 sites, was searched likewise. The starts had the guest both on sites and in holes, and an atom that it replaces goes to the perfect crystal. A guest beside a vacancy wasn't tried, and a large one may lie lower there. Relaxations ran to 0.015 eV/Å, looser than the program's default, on 4 k-points with a Gaussian smearing of 0.25 eV. Each energy is a single point on 25 k-points, at a smearing of 0.15 eV, with a search for lower electronic states, extrapolated to no smearing. In those the program solves a few k-points and interpolates to the rest, which isn't its default, and the search's trials take a coarser mesh. The other cells' meshes are about as dense. The other methods are such single points on r²SCAN's lowest structures, scaled to their own volume of Cu: PBEsol (360 eV, lengths × 0.9964) and RPBE (360 eV, lengths × 1.0269). Neighbours are an element's atoms up to 1.25 times as far as its nearest. A segregation energy is a form's energy less that of the guest's lowest form in the perfect crystal, so a negative one means that the boundary binds it. Whether the guest would dissolve or precipitate isn't tested.", "known_errors": "In our tests on 14 cases in metals, twice the area moved the lowest segregation energy by 0.04 eV on average (6% of the mean size, and at most 0.20 eV), and the change in the work of separation by 0.05 eV on average (5% of the mean size, and at most 0.39 eV). Harder searches on other potentials found a form over 0.05 eV lower, in the bulk or at the boundary, in none of 40 random cases, and on the faces in 1 of 40.", "lab_check": "This sort missed its lab check, of segregation energies in metals. Differences between guests' enthalpies in one metal were off by 0.43 eV, or 139% of their measured size. The median of three of our higher-energy boundaries stood for a polycrystal. Ours is the lowest site's energy at 0 K, while a measurement is made hot, and averages over many sites.", "clean_boundary": {"method": "r²SCAN", "crystal": "fcc", "sigma": 13, "disorientation_deg": 22.62, "energy_J_m2": 0.942, "excess_volume_A": 0.22, "work_of_separation_J_m2": 2.78, "roomiest_hole_radius_A": 2.04, "roomiest_hole_radius_in_the_bulk_A": 1.79, "repeat_in_coincidence_cells": 1, "found_by": "A search of 1,031 trials on interatomic potentials, ranked by the learned PET-MAD, varied the grains' slide, the boundary's number of atoms and its repeat, at the crystal's composition. r²SCAN relaxed the lowest candidates, and this is the lowest of those that ended soundly, or the simplest that ties with it. Another form lies within 3% of its energy."}, "in_the_perfect_crystal": [{"form": "in place of Cu", "r²SCAN": {"site_without_the_guest": {"neighbours": "12 Cu at a mean 2.53 Å", "Voronoi_volume_A3": 11.4}, "guest_to_neighbours_A": {"Cu": [2.57, 2.57, 2.57, 2.57, 2.57, 2.57, 2.57, 2.57, 2.57, 2.57, 2.57, 2.57]}, "guest_Voronoi_volume_A3": 12.0, "largest_move_of_the_host_A": 0.04, "guest_Bader_charge_e": -0.41}}], "at_the_boundary": [{"form": "in place of Cu, on the plane (the roomiest site)", "such_places_per_nm2": 3.07, "r²SCAN": {"site_without_the_guest": {"neighbours": "14 Cu at a mean 2.79 Å", "Voronoi_volume_A3": 14.6}, "guest_to_neighbours_A": {"Cu": [2.63, 2.64, 2.67, 2.67, 2.67, 2.67, 2.86, 2.86, 2.91, 2.92, 2.92, 2.92, 2.97, 2.97]}, "guest_Voronoi_volume_A3": 15.0, "largest_move_of_the_host_A": 0.06, "guest_Bader_charge_e": -0.27, "segregation_energy_eV": -0.5}}, {"form": "in place of Cu, on the plane", "such_places_per_nm2": 3.07, "r²SCAN": {"site_without_the_guest": {"neighbours": "12 Cu at a mean 2.61 Å", "Voronoi_volume_A3": 12.6}, "guest_to_neighbours_A": {"Cu": [2.62, 2.62, 2.63, 2.63, 2.64, 2.64, 2.67, 2.67, 2.67, 2.67, 2.75, 2.75]}, "guest_Voronoi_volume_A3": 13.5, "largest_move_of_the_host_A": 0.13, "guest_Bader_charge_e": -0.39, "segregation_energy_eV": -0.28}}, {"form": "in place of Cu, 2.2 Å from the plane", "such_places_per_nm2": 6.14, "r²SCAN": {"site_without_the_guest": {"neighbours": "12 Cu at a mean 2.59 Å", "Voronoi_volume_A3": 12.0}, "guest_to_neighbours_A": {"Cu": [2.42, 2.49, 2.49, 2.6, 2.61, 2.61, 2.61, 2.66, 2.66, 2.72, 2.89, 2.89]}, "guest_Voronoi_volume_A3": 12.8, "largest_move_of_the_host_A": 0.1, "guest_Bader_charge_e": -0.41, "segregation_energy_eV": -0.09}}, {"form": "in place of Cu, 1.9 Å from the plane", "such_places_per_nm2": 6.14, "r²SCAN": {"site_without_the_guest": {"neighbours": "12 Cu at a mean 2.57 Å", "Voronoi_volume_A3": 11.9}, "guest_to_neighbours_A": {"Cu": [2.48, 2.48, 2.53, 2.57, 2.57, 2.6, 2.64, 2.64, 2.7, 2.7, 2.73, 2.84]}, "guest_Voronoi_volume_A3": 12.7, "largest_move_of_the_host_A": 0.12, "guest_Bader_charge_e": -0.41, "segregation_energy_eV": -0.08}}, {"form": "on a site of Cu, whose atom it has pushed into a hole, on the plane", "such_places_per_nm2": 3.07, "r²SCAN": {"site_without_the_guest": {"neighbours": "14 Cu at a mean 2.79 Å", "Voronoi_volume_A3": 14.6}, "guest_off_that_site_A": 0.42, "guest_to_neighbours_A": {"Cu": [2.38, 2.49, 2.49, 2.65, 2.65, 2.89, 2.89, 2.89, 2.89]}, "guest_Voronoi_volume_A3": 14.4, "largest_move_of_the_host_but_for_the_pushed_atom_A": 0.24, "guest_Bader_charge_e": -0.29, "segregation_energy_eV": -0.06}}, {"form": "in place of Cu, 3.5 Å from the plane", "such_places_per_nm2": 6.14, "r²SCAN": {"site_without_the_guest": {"neighbours": "12 Cu at a mean 2.54 Å", "Voronoi_volume_A3": 11.5}, "guest_to_neighbours_A": {"Cu": [2.55, 2.55, 2.55, 2.56, 2.56, 2.56, 2.58, 2.58, 2.61, 2.61, 2.62, 2.68]}, "guest_Voronoi_volume_A3": 12.2, "largest_move_of_the_host_A": 0.1, "guest_Bader_charge_e": -0.4, "segregation_energy_eV": 0.0}}, {"form": "in place of Cu, on the plane (the tightest site)", "such_places_per_nm2": 3.07, "r²SCAN": {"site_without_the_guest": {"neighbours": "10 Cu at a mean 2.41 Å", "Voronoi_volume_A3": 10.6}, "guest_to_neighbours_A": {"Cu": [2.45, 2.45, 2.45, 2.45, 2.46, 2.46, 2.47, 2.48, 2.57, 2.57]}, "guest_Voronoi_volume_A3": 11.6, "largest_move_of_the_host_A": 0.1, "guest_Bader_charge_e": -0.46, "segregation_energy_eV": 0.44}}], "lowest_form": {"segregation_energy_eV": {"r²SCAN": -0.5, "PBEsol": -0.49, "RPBE": -0.36}, "agreement": "The methods agree on the sign. In r²SCAN, PBEsol and RPBE the boundary binds the guest. They span 0.14 eV, or 28% of the largest."}, "cohesion": {"method": "The cell is parted at the weakest cut that was found for the clean boundary (others may be as weak) by 13 Å of vacuum, with a dipole correction, and relaxed. The change in the work of separation is the guest's energy on the faces less that in its lowest form at the boundary (Rice and Wang's measure), so a positive one strengthens it and a negative one embrittles it. This is ideal brittle parting, with no plasticity, and it matters only as far as the guest gathers there. r²SCAN relaxed 7 of the potential's forms on the faces.", "lab_check": "This sort passed its lab check, of the sign of a guest's effect on cohesion in metals. Most of those measurements are loose, and the size of the change is unchecked.", "with_the_guest_in_its_lowest_form_on_or_just_under_either_face": {"form": "in place of Cu, 1.1 Å beneath the outermost plane of a face, though open to the vacuum", "r²SCAN": {"site_without_the_guest": {"neighbours": "9 Cu at a mean 2.52 Å"}, "guest_to_neighbours_A": {"Cu": [2.56, 2.56, 2.56, 2.59, 2.59, 2.6, 2.62, 2.62, 2.68]}, "largest_move_of_the_host_A": 0.13, "guest_Bader_charge_e": -0.37, "change_in_work_function_eV": 0.04, "segregation_energy_eV": -0.15}, "change_in_work_of_separation_eV_per_guest": {"r²SCAN": 0.36, "PBEsol": 0.38, "RPBE": 0.28}, "at_this_coverage": {"r²SCAN": {"J_m2": 0.06, "percent_of_the_clean_work": 2.1}}, "agreement": "The methods agree on the sign. In r²SCAN, PBEsol and RPBE it raises the work of separation of the boundary. They span 0.10 eV, or 26% of the largest."}, "with_the_guest_left_where_that_cut_finds_it": {"form": "in place of Cu, 0.8 Å beneath the outermost plane of a face, though open to the vacuum", "r²SCAN": {"site_without_the_guest": {"neighbours": "8 Cu at a mean 2.50 Å"}, "guest_to_neighbours_A": {"Cu": [2.58, 2.58, 2.58, 2.58, 2.6, 2.6, 2.6, 2.6]}, "largest_move_of_the_host_A": 0.08, "guest_Bader_charge_e": -0.35, "change_in_work_function_eV": 0.03, "segregation_energy_eV": -0.11}, "change_in_work_of_separation_eV_per_guest": {"r²SCAN": 0.4, "PBEsol": 0.44, "RPBE": 0.32}, "at_this_coverage": {"r²SCAN": {"J_m2": 0.07, "percent_of_the_clean_work": 2.4}}, "agreement": "The methods agree on the sign. In r²SCAN, PBEsol and RPBE it raises the work of this parting, which isn't the easiest. They span 0.12 eV, or 27% of the largest."}}, "structure": {"about": "The lowest form at the boundary, relaxed in r²SCAN, in Å, from the guest outwards. The boundary is normal to z.", "cell": [[10.727, 0.0, 0.0], [0.0, 9.116, 0.0], [0.0, 0.0, 24.288]], "atoms": "Pd 0.00 0.00 0.00; Cu -1.82 -1.90 0.00; Cu 1.82 -1.90 0.00; Cu 1.82 1.57 -1.16; Cu -1.82 1.57 1.16; Cu 1.82 1.57 1.16; Cu -1.82 1.57 -1.16; Cu 0.00 -2.13 1.90; Cu 0.00 -2.13 -1.90; Cu -1.79 -0.54 2.23; Cu 1.80 -0.54 2.23; Cu 1.79 -0.54 -2.23; Cu -1.80 -0.54 -2.23; Cu 0.00 1.18 -2.72; Cu 0.00 1.18 2.72; Cu 3.58 -0.03 -0.01; Cu -3.58 -0.03 -0.01; Cu 0.00 3.35 -1.51; Cu 0.00 3.35 1.51; Cu 0.00 -3.70 0.00; Cu -1.80 3.67 0.00; Cu 1.80 3.67 0.00; Cu 0.00 -0.85 -4.10; Cu 0.00 -0.85 4.10; Cu -3.58 -2.13 1.91; Cu 3.58 -2.13 1.91; Cu 3.58 -2.14 -1.91; Cu -3.58 -2.14 -1.91; Cu -1.79 -3.86 -1.77; Cu 1.79 -3.86 -1.77; Cu -1.79 -3.86 1.78; Cu 1.79 -3.86 1.78; Cu 3.58 1.19 -2.76; Cu 3.58 1.19 2.76; Cu -3.58 1.19 2.76; Cu -3.59 1.19 -2.76; Cu 1.79 3.06 -3.16; Cu 1.79 3.06 3.16; Cu -1.79 3.06 3.16; Cu -1.79 3.06 -3.16; Cu 1.78 0.89 -4.44; Cu 1.78 0.89 4.44; Cu -1.79 0.89 -4.44; Cu -1.78 0.89 4.44; Cu 1.79 -2.52 3.81; Cu -1.79 -2.52 -3.81; Cu 1.79 -2.52 -3.81; Cu -1.79 -2.52 3.81; Cu 3.58 3.36 -1.53; Cu -3.58 3.36 -1.53; Cu -3.58 3.36 1.53; Cu 3.58 3.36 1.53; Cu -3.59 -3.70 0.00; Cu 3.59 -3.70 0.00; Cu 0.00 -4.25 -3.48; Cu 0.00 -4.25 3.49; Cu 3.57 -0.85 -4.11; Cu 0.00 2.68 4.82; Cu 3.57 -0.85 4.11; Cu -3.57 -0.85 4.11; Cu -3.58 -0.85 -4.11; Cu 0.00 2.68 -4.82; Cu 5.36 -1.87 0.00; Cu 5.36 1.55 -1.16; Cu -5.36 1.55 1.16; Cu -5.36 -0.54 2.25; Cu 5.36 -0.54 -2.25; Cu 0.00 0.58 6.22; Cu 0.00 0.57 -6.22; Cu 1.78 -1.15 -5.92; Cu 1.78 -1.15 5.92; Cu 0.00 -2.89 -5.59; Cu -1.79 -1.15 -5.92; Cu 0.00 -2.89 5.59; Cu -1.79 -1.15 5.92; Cu -5.36 3.66 0.00; Cu 3.57 -4.25 -3.50; Cu 3.58 -4.24 3.50; Cu -3.58 -4.24 -3.49; Cu -3.58 -4.24 3.50; Cu 3.57 2.68 4.83; Cu 3.57 2.68 -4.83; Cu -3.57 2.68 4.83; Cu -3.58 2.68 -4.83; Cu -5.36 -3.86 -1.78; Cu -5.36 -3.86 1.78; Cu 5.36 3.05 -3.16; Cu 5.36 3.05 3.17; Cu 5.36 0.88 -4.46; Cu 5.36 0.88 4.46; Cu 5.36 -2.52 3.81; Cu 5.36 -2.52 -3.81; Cu 1.78 4.47 -5.22; Cu 1.78 4.47 5.21; Cu -1.79 4.47 -5.22; Cu -1.79 4.47 5.22; Cu 1.78 2.31 6.55; Cu 1.78 2.31 -6.55; Cu -1.79 2.31 6.55; Cu -1.79 2.31 -6.55; Cu 3.57 0.58 6.22; Cu 3.57 0.58 -6.22; Cu -3.58 0.58 6.22; Cu -3.58 0.58 -6.22; Cu 3.57 -2.89 -5.60; Cu 3.57 -2.89 5.60; Cu -3.58 -2.89 -5.60; Cu -3.58 -2.89 5.60; Cu -0.01 -1.46 7.69; Cu -0.01 -1.46 -7.70; Cu 0.00 4.07 6.93; Cu -0.01 4.07 -6.93; Cu 5.36 -1.15 -5.93; Cu 5.36 -1.15 5.93; Cu 1.78 -3.26 -7.32; Cu 1.78 -3.26 7.32; Cu -1.79 -3.26 -7.32; Cu -1.79 -3.26 7.32; Cu 1.78 0.27 8.03; Cu 1.78 0.27 -8.03; Cu -1.79 0.27 8.03; Cu -1.79 0.27 -8.03; Cu -0.01 1.94 8.33; Cu -0.01 1.94 -8.34; Cu 3.57 -1.46 7.69; Cu 3.57 -1.46 -7.70; Cu -3.58 -1.46 7.69; Cu -3.58 -1.46 -7.70; Cu 5.36 4.47 -5.22; Cu 5.36 4.47 5.22; Cu 5.36 2.31 6.55; Cu 5.36 2.31 -6.56; Cu 3.57 4.07 6.93; Cu 3.57 4.07 -6.93; Cu -3.58 4.07 6.93; Cu -3.58 4.07 -6.93; Cu 3.57 1.94 8.33; Cu 3.57 1.94 -8.34; Cu -3.58 1.94 8.33; Cu -3.58 1.94 -8.34; Cu 1.78 3.67 8.66; Cu 1.78 3.67 -8.66; Cu -1.79 3.67 8.66; Cu -1.79 3.67 -8.66; Cu 5.36 -3.26 -7.32; Cu 5.36 -3.26 7.32; Cu 5.36 0.27 8.03; Cu 5.36 0.27 -8.03; Cu -0.01 -3.63 8.99; Cu -0.01 -3.63 -8.99; Cu 1.78 -1.77 9.40; Cu 1.78 -1.76 -9.40; Cu -1.80 -1.77 9.40; Cu -1.79 -1.76 -9.40; Cu -0.01 -0.03 9.90; Cu -0.01 -0.03 -9.90; Cu 3.57 -3.63 8.99; Cu 3.57 -3.63 -8.99; Cu -3.58 -3.63 8.99; Cu -3.58 -3.63 -8.99; Cu 1.78 1.55 10.24; Cu 1.78 1.55 -10.24; Cu -1.80 1.55 10.24; Cu -1.80 1.55 -10.24; Cu 3.57 -0.04 9.90; Cu 3.57 -0.03 -9.90; Cu -3.59 -0.04 9.90; Cu -3.58 -0.03 -9.90; Cu 5.36 3.67 8.66; Cu 5.36 3.67 -8.66; Cu -0.01 3.28 10.37; Cu -0.01 3.28 -10.38; Cu 5.36 -1.77 9.40; Cu 5.36 -1.77 -9.40; Cu -0.01 -2.13 10.99; Cu -0.01 -2.13 -10.99; Cu 3.57 3.28 10.37; Cu 3.57 3.28 -10.38; Cu -3.58 3.28 10.37; Cu -3.58 3.28 -10.38; Cu 1.78 -3.93 10.62; Cu 1.78 -3.93 -10.63; Cu -1.80 -3.93 10.62; Cu -1.80 -3.93 -10.63; Cu 5.35 1.55 10.24; Cu 5.35 1.55 -10.24; Cu 3.57 -2.13 10.99; Cu 3.57 -2.13 -10.99; Cu -3.58 -2.13 10.99; Cu -3.58 -2.13 -10.99; Cu -0.01 1.28 12.14; Cu 1.78 -0.56 12.14; Cu -1.80 -0.56 12.14; Cu 5.35 -3.93 10.62; Cu 5.35 -3.93 -10.63; Cu 1.78 3.12 12.14; Cu -1.80 3.12 12.14; Cu 3.57 1.28 12.14; Cu -3.58 1.28 12.14; Cu -0.01 -4.24 12.14; Cu 5.35 -0.56 12.14; Cu 3.57 -4.24 12.14; Cu -3.58 -4.24 12.14; Cu 5.35 3.12 12.14"}, "run_times": ["relaxations with the learned potential PET-MAD, which propose the guest's sites, 3 runs (108 to 204 atoms): 135 to 214 s each on 16 vCPUs (AMD EPYC).", "r²SCAN relaxation, 4 runs (108 to 109 atoms): 95 to 581 s each on 8 vCPUs (AMD EPYC, Intel Xeon).", "r²SCAN single point, with a search for lower electronic states, in the DFT code, 2 runs (108 atoms): 354 to 399 s each on 16 vCPUs (AMD EPYC).", "PBEsol stresses of the perfect crystal, for its lattice, in the DFT code (1 atoms): 4 s on 16 vCPUs (AMD EPYC).", "PBEsol single point, with a search for lower electronic states, in the DFT code, 2 runs (108 atoms): 319 to 755 s each on 8 vCPUs (AMD EPYC, AMD EPYC 9755).", "RPBE stresses of the perfect crystal, for its lattice, in the DFT code (1 atoms): 5 s on 16 vCPUs (AMD EPYC).", "RPBE single point, with a search for lower electronic states, in the DFT code, 2 runs (108 atoms): 466 to 731 s each on 8 vCPUs (AMD EPYC, Intel Xeon).", "r²SCAN relaxation, 10 runs (204 to 205 atoms): 187 to 518 s each on 16 vCPUs (AMD EPYC, Intel Xeon, Intel Xeon 6975P-C).", "r²SCAN single point, with a search for lower electronic states, in the DFT code, 2 runs (204 atoms): 47 to 78 s each on one H200.", "r²SCAN single point, with a search for lower electronic states, in the DFT code, 9 runs (204 to 205 atoms): 54 to 80 s each on one H100.", "PBEsol single point, with a search for lower electronic states, in the DFT code, 3 runs (204 atoms): 32 to 41 s each on one H100.", "PBEsol single point, with a search for lower electronic states, in the DFT code (204 atoms): 1,333 s on 16 vCPUs (Intel Xeon).", "RPBE single point, with a search for lower electronic states, in the DFT code, 3 runs (204 atoms): 35 to 42 s each on one H100.", "RPBE single point, with a search for lower electronic states, in the DFT code (204 atoms): 913 s on 16 vCPUs (AMD EPYC).", "r²SCAN relaxation, 8 runs (204 to 205 atoms): 15 to 42 s each on one H100.", "PBEsol single point, with a search for lower electronic states, in the DFT code (204 atoms): 42 s on one H200.", "RPBE single point, with a search for lower electronic states, in the DFT code (204 atoms): 38 s on one H200."]}